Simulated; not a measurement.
{"series": "The size of an interstitial Ta in crystals with a gap, at the charge +2", "what_changes": "the host", "about": "These values are gathered from the members' own records, and the series may have further members that aren't given here. A pair of members is compared in the methods that have both. The methods disagree on it if two put it in opposite orders, each by more than any stated margin, and it's otherwise too close to tell if one is within that margin. Signs are counted likewise. A percentage is null where the mean size is within the margin. Agreement between methods doesn't show that they're right.", "quantities": [{"quantity": "the relaxation volume with the Fermi level tied to the conduction band's edge, in Å³", "methods_and_checks": ["Plane-wave PAW DFT, from supercells' stresses, with each method on its own lattice. Against measurements, and as a share of their mean size, HSE06 missed the volumes of 12 dopants in Si, Ge, GaAs and diamond by 20% on average, the pressure shifts of 16 levels in Si, Ge, GaAs and InP by 19%, and the traceless dipoles of 6 defects in Si and diamond by 26%, with every clear sign right. Most of those levels' shifts are largely the band's own. No other host was checked, and so no oxide or nitride."], "members": [{"member": "4H-SiC", "HSE06": 18.6, "DD-r²SCAN": 19.1, "r²SCAN": 19.4}, {"member": "silicon", "HSE06": 5.7, "DD-r²SCAN": 6.0, "r²SCAN": 5.6}, {"member": "wurtzite GaN", "note": "The search met a lower arrangement of the same atoms, as another defect or with the host rebuilt, so this one is only metastable. At the charge +2 the added Ta has taken a site of Ga, and the atom between the sites is the Ga that it ousted."}, {"member": "zinc-blende GaAs", "HSE06": 54.1, "DD-r²SCAN": 53.7, "r²SCAN": 53.1}, {"member": "β-Si3N4", "HSE06": 8.2, "DD-r²SCAN": 8.4, "r²SCAN": 8.7}]}]}